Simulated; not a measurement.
{"series": "Adsorption of oxidants on hydroxylated wurtzite ZnO(0001), with 5.6 bridging OH per nm²", "what_changes": "the oxidant", "about": "These values are gathered from the members' own records, and the series may have further members that aren't given here. A pair of members is compared in the methods that have both. The methods disagree on it if two put it in opposite orders, each by more than any stated margin, and it's otherwise too close to tell if one is within that margin. Signs are counted likewise. A percentage is null where the mean size is within the margin. Agreement between methods doesn't show that they're right.", "quantities": [{"quantity": "adsorption energy, in eV", "methods_and_checks": ["Plane-wave PAW DFT, with one adsorbate in a periodic slab's cell. A learned potential proposed the poses, r²SCAN+rVV10 relaxed the best, and the other functionals took its lowest structure, which they relaxed again on metals and left as it was elsewhere, so another form may be lower in them. Each value is for the lowest structure found in which the adsorbate stays whole, counted from the clean slab and the free adsorbate, and is negative for binding. A member that reacted in every start, or in effect in its lowest structure, is missing. Reactions weren't searched for and no barrier was calculated, so a member with no remark on a lower product may be only metastable too. Members can also differ in their cell, as each one's coverage shows, and unlike surfaces in their slab's thickness and in how fully they're ended."], "members": [{"member": "H2O", "note": "0.9 per nm²; O bonded to the surface's Zn at 2.02 Å, hydrogen-bonded, with 4 Zn–O bonds of the slab opened; its class is unchecked against measurements", "r²SCAN+rVV10": -1.16, "rev-vdW-DF2": -1.1, "RPBE-D3": -1.22, "HSE06-D3": -1.19, "ωB97M-V": -1.05}, {"member": "H2O2", "note": "0.9 per nm²; O bonded to the surface's Zn at 2.09 Å, hydrogen-bonded, with 4 Zn–O bonds of the slab opened; the search also met a lower product of a reaction, at -1.72 eV in r²SCAN+rVV10; its class is unchecked against measurements", "r²SCAN+rVV10": -1.61, "rev-vdW-DF2": -1.48, "RPBE-D3": -1.44, "HSE06-D3": -1.53, "ωB97M-V": -1.35}, {"member": "O2", "note": "0.9 per nm²; no bond to the surface; its class is unchecked against measurements", "r²SCAN+rVV10": -0.22, "rev-vdW-DF2": -0.14, "RPBE-D3": -0.16, "HSE06-D3": -0.09, "ωB97M-V": -0.15}, {"member": "O3", "note": "0.9 per nm²; O bonded to the surface's Zn at 2.04 Å, with 4 Zn–O bonds of the slab opened; its class is unchecked against measurements; its own record has a doubt", "r²SCAN+rVV10": -1.5, "rev-vdW-DF2": -1.18, "RPBE-D3": -1.05, "HSE06-D3": -0.51}, {"member": "N2O", "note": "0.9 per nm²; no bond to the surface; its class is unchecked against measurements", "r²SCAN+rVV10": -0.35, "rev-vdW-DF2": -0.19, "RPBE-D3": -0.27, "HSE06-D3": -0.27, "ωB97M-V": -0.34}, {"member": "CO2", "note": "0.9 per nm²; C bonded to the surface's O at 1.32 Å, hydrogen-bonded, with 4 Zn–O and 1 O–H bonds of the slab opened; its class is unchecked against measurements", "r²SCAN+rVV10": -1.61, "rev-vdW-DF2": -1.33, "RPBE-D3": -1.12, "HSE06-D3": -1.74, "ωB97M-V": -1.56}], "agreement": {"margin": 0.05, "all methods": {"on_each_member's_sign": {"agree": 6, "disagree": 0}, "on_each_pair's_order": {"agree": 11, "disagree": 3, "too_close_to_tell": 1}}, "rev-vdW-DF2 against r²SCAN+rVV10": {"on_each_member's_sign": {"agree": 6, "disagree": 0}, "on_each_pair's_order": {"agree": 13, "disagree": 0, "too_close_to_tell": 2}, "mean_difference": 0.172, "mean_absolute_difference_as_percent_of_the_mean_size": 16.0, "mean_absolute_difference_in_changes_between_members_as_percent_of_their_mean_size": 17.4}, "RPBE-D3 against r²SCAN+rVV10": {"on_each_member's_sign": {"agree": 6, "disagree": 0}, "on_each_pair's_order": {"agree": 12, "disagree": 2, "too_close_to_tell": 1}, "mean_difference": 0.198, "mean_absolute_difference_as_percent_of_the_mean_size": 20.3, "mean_absolute_difference_in_changes_between_members_as_percent_of_their_mean_size": 36.2}, "HSE06-D3 against r²SCAN+rVV10": {"on_each_member's_sign": {"agree": 6, "disagree": 0}, "on_each_pair's_order": {"agree": 13, "disagree": 1, "too_close_to_tell": 1}, "mean_difference": 0.187, "mean_absolute_difference_as_percent_of_the_mean_size": 22.3, "mean_absolute_difference_in_changes_between_members_as_percent_of_their_mean_size": 54.9}, "ωB97M-V against r²SCAN+rVV10": {"on_each_member's_sign": {"agree": 5, "disagree": 0}, "on_each_pair's_order": {"agree": 9, "disagree": 0, "too_close_to_tell": 1}, "mean_difference": 0.1, "mean_absolute_difference_as_percent_of_the_mean_size": 10.1, "mean_absolute_difference_in_changes_between_members_as_percent_of_their_mean_size": 13.9}}}]}